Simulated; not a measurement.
{"formula": "AuMo6Te6", "space_group": "C2", "property": "plasma frequency and Fermi velocity", "method": {"name": "r²SCAN+rVV10", "program": "The DFT code and BoltzTraP2 26.3.1", "known_error": "In our tests on 28 metals, its plasma frequencies missed the measured ones by 13% in the median and were mostly too high, most of all in the magnets Fe and FeSn, at 1.7 and 2.6 times the measured."}, "notes": ["BoltzTraP2 interpolated the bands from 516 irreducible k-points. The sums over the Fermi surface are at 300 K, without spin–orbit coupling. The plasma frequency is Drude's, unscreened. All electrons are taken to have one mean free path λ, which isn't calculated. Correlations that make electrons heavier are left out."], "values": {"plasma_frequency_eV": 1.38, "rms_fermi_velocity_1e5_m_per_s": 2.3, "resistivity_times_mean_free_path_1e-16_ohm_m2": 66.5, "lowest_plasma_frequency_eV": 0.96, "highest_plasma_frequency_eV": 1.77, "resistivity_times_mean_free_path_along_best_axis_1e-16_ohm_m2": 51.5, "resistivity_times_mean_free_path_along_worst_axis_1e-16_ohm_m2": 107}, "structure": {"cell": {"a": 17.66, "b": 4.596, "c": 9.536, "beta": 122.38}, "sites": [["Au", "2a", 0, 0, 0], ["Mo", "4c", 0.1474, 0.2251, 0.9108], ["Mo", "4c", 0.194, 0.7261, 0.812], ["Mo", "4c", 0.2033, 0.7273, 0.0966], ["Te", "4c", 0.0302, 0.7018, 0.786], ["Te", "4c", 0.1308, 0.2253, 0.6019], ["Te", "4c", 0.1612, 0.2499, 0.2283]], "relaxed_in": "r²SCAN+rVV10", "starting_structure": "a guess, made by putting other elements into another crystal's structure, and relaxing or resizing it with learned potentials"}, "ground_state": {"method": "r²SCAN+rVV10", "program": "dft", "energy_above_hull_meV_per_atom": 20, "magnetic_order": "none"}, "notes_on_the_results": {"notes": ["The plasma frequency is 1.77 eV along b, 1.29 at 8° from c and 0.96 at 8° from the normal to the bc plane, with a root mean square of 1.38. On their own k-mesh, these sums have 0.35 states per eV and atom at the Fermi level.", "The resistivity times λ is 51.5 × 10⁻¹⁶ Ω m² along b, 61.1 at 4° from c and 107 at 4° from the normal to the bc plane, with a harmonic mean of 66.5."]}, "run_times": {"this_property": ["r²SCAN+rVV10 single point with band energies, 5 runs (13 atoms, 135 k-points): from 24 s (bands at 72 k-points) to 73 s (bands at 320 k-points) on 16 vCPUs (AMD EPYC), summing to 4.7 min.", "BoltzTraP2, band interpolation and Boltzmann transport, 3 runs (13 atoms, 5 bands): from 2 s (72 irreducible k-points) to 4 s (516 irreducible k-points) on 4 vCPUs (AMD EPYC), summing to 8 s.", "Together these used 75 vCPU-minutes."]}}